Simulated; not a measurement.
{"formula": "Sr3ScP3", "space_group": "Pnma", "property": "orbital make-up of the electronic states", "method": {"name": "r²SCAN+rVV10, with Löwdin's projections of the states", "program": "our DFT code", "known_error": "In our tests on 61 crystals, our DFT code and VASP agreed within 0.05 eV on a centre and 1 point on a share nine times in ten, but another choice of orbitals often changes a share by 10 to 60% of itself, and typically moves a centre by 0.1 eV, or by 0.3 for an early metal's d and 0.7 for a metal's p."}, "notes": ["Our DFT code projects the states on free atoms' orbitals, made orthogonal by Löwdin's method, and our own script averages over energy, so counts and shares are approximate.", "A shell's centre is the mean energy of the middle 80% of its filled states, over all its element's atoms, and its marks are the means around their 10% and 90% points. Its count includes its share of the bonds, so a formally empty shell has one too.", "Energies are from the valence-band top, and states are counted down to −17 eV. A shell may have gaps between its marks, so its centre is a mean and needn't be a level. Weight in a distant band can pull a mark far out, and the centre too.", "The shares of the highest filled and the lowest empty state are means over any states that are degenerate with them. Those within 0.3 eV can differ, since a flatter band nearby can outweigh that state.", "The rest of the states lies in shells that aren't named, such as most elements' outer s, or in no orbital, as between the atoms. Most metals' empty p shells aren't projected on, so their neighbours' counts and shares take in part of that weight.", "The empty d shell of Sr is projected on for the shares, and not for the counts.", "The d shells of Sr and Sc are wide enough to take in part of the neighbours' states, so their weight in the filled states can be too high.", "The remaining notes are on the crystal's structure and ground state.", "The gap in r²SCAN+rVV10 is typically 20 to 30% too narrow, by our tests."], "structure": {"cell": {"a": 12.593, "b": 4.377, "c": 14.047}, "sites": [["Sr", "4c", 0.0743, 0.25, 0.0989], ["Sr", "4c", 0.2697, 0.25, 0.2921], ["Sr", "4c", 0.351, 0.25, 0], ["Sc", "4c", 0.049, 0.25, 0.7036], ["P", "4c", 0.0408, 0.25, 0.3552], ["P", "4c", 0.0969, 0.25, 0.8814], ["P", "4c", 0.2368, 0.25, 0.6314]], "relaxed_in": "r²SCAN+rVV10", "starting_structure": "a guess, made by putting other elements into another crystal's structure, and relaxing or resizing it with learned potentials"}, "values": {"filled_shells": {"Sc 3d": {"electrons_per_atom": 1.7, "centre_eV": null, "lower_mark_eV": null, "upper_mark_eV": -0.5}, "P 3p": {"electrons_per_atom": 4.7, "centre_eV": -1.12, "lower_mark_eV": -2.2, "upper_mark_eV": -0.3}}, "shares_within_0.3_eV_of_the_valence_band_top_percent": {"P 3p": 75, "Sr 4d": 16, "Sc 3d": 6, "the rest": 3}, "shares_within_0.3_eV_of_the_conduction_band_bottom_percent": {"Sr 4d": 53, "Sc 3d": 37, "P 3p": 3, "the rest": 7}, "shares_of_the_highest_filled_state_percent": {"P 3p": 79, "Sr 4d": 13, "Sc 3d": 5, "the rest": 3}, "shares_of_the_lowest_empty_state_percent": {"Sr 4d": 59, "Sc 3d": 33, "P 3p": 1, "the rest": 7}}, "ground_state": {"method": "r²SCAN+rVV10", "program": "our DFT code", "energy_above_hull_meV_per_atom": 0, "magnetic_order": "none"}, "notes_on_the_results": {"notes": ["Part of Sc 3d lies far down, among the s bands, which pull its lower mark down to −5.8 eV, and can pull its centre too, which comes out at −1.37 eV, so neither is given as a value."]}, "run_times": {"this_property": ["Our DFT code, r²SCAN+rVV10 single point with density of states, 2 runs (28 atoms, 54 k-points, 260-point k-mesh for the density of states): 84 to 90 s each on 16 vCPUs (AMD EPYC).", "Of these, the runs added for the analysis of the shells (methods run: r²SCAN+rVV10) used 24 vCPU-minutes.", "Of these, the runs added for the analysis of the band edges (methods run: r²SCAN+rVV10) used 22 vCPU-minutes.", "A calculation may also rest on runs that weren't added for it."]}}